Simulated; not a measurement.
{"formula": "CaLuAl3O7", "space_group": "P2_1", "property": "orbital make-up of the electronic states", "method": {"name": "r²SCAN, with Löwdin's projections of the states", "program": "our DFT code", "known_error": "In our tests on 61 crystals, our DFT code and VASP agreed within 0.05 eV on a centre and 1 point on a share nine times in ten, but another choice of orbitals often changes a share by 10 to 60% of itself, and typically moves a centre by 0.1 eV, or by 0.3 for an early metal's d and 0.7 for a metal's p."}, "notes": ["Our DFT code projects the states on free atoms' orbitals, made orthogonal by Löwdin's method, and our own script averages over energy, so counts and shares are approximate.", "A shell's centre is the mean energy of the middle 80% of its filled states, over all its element's atoms, and its marks are the means around their 10% and 90% points. Its count includes its share of the bonds, so a formally empty shell has one too.", "What a shell has below the lowest energy that is counted, as in the 2s bands of N, O and F, is left out, so its count can be short.", "Energies are from the valence-band top, and states are counted down to −12 eV. A shell may have gaps between its marks, so its centre is a mean and needn't be a level. Weight in a distant band can pull a mark far out, and the centre too.", "The shares of the highest filled and the lowest empty state are means over any states that are degenerate with them. Those within 0.3 eV can differ, since a flatter band nearby can outweigh that state.", "The empty d shell of Ca is projected on for the shares, and not for the counts.", "The d shells of Ca and Lu are wide enough to take in part of the neighbours' states, so their weight in the filled states can be too high.", "r²SCAN puts Lu's filled 4f levels too high, so their centre is too shallow, and their share of the highest filled states can be too high.", "These states are calculated without spin–orbit coupling, which would split Lu 4f.", "The remaining notes are on the crystal's structure and ground state.", "The gap in r²SCAN is typically 20 to 30% too narrow, by our tests."], "caution": "Some of these results are doubtful; see the notes after them.", "structure": {"cell": {"a": 5.01, "b": 7.655, "c": 7.655, "beta": 91.04}, "sites": [["Ca", "2a", 0.0226, 0, 0.086], ["Lu", "2a", 0.0082, 0.3269, 0.4024], ["Al", "2a", 0.4534, 0.5156, 0.5985], ["Al", "2a", 0.461, 0.8052, 0.8865], ["Al", "2a", 0.4963, 0.1615, 0.742], ["O", "2a", 0.1957, 0.3003, 0.1316], ["O", "2a", 0.2017, 0.0132, 0.4082], ["O", "2a", 0.2754, 0.5747, 0.4058], ["O", "2a", 0.2901, 0.9954, 0.8191], ["O", "2a", 0.298, 0.3133, 0.6291], ["O", "2a", 0.3035, 0.6548, 0.7473], ["O", "2a", 0.3287, 0.7663, 0.091]], "relaxed_in": "r²SCAN", "starting_structure": "a guess, made by putting other elements into another crystal's structure, and relaxing or resizing it with learned potentials"}, "values": {"filled_shells": {"Lu 5d": {"electrons_per_atom": 1.1, "centre_eV": -2.32, "lower_mark_eV": -4.4, "upper_mark_eV": -0.8}, "Lu 4f": {"electrons_per_atom": 14.0, "centre_eV": -1.81, "lower_mark_eV": -2.1, "upper_mark_eV": -1.4}, "Al 3p": {"electrons_per_atom": 0.7, "centre_eV": -3.05, "lower_mark_eV": -4.4, "upper_mark_eV": -1.3}, "O 2p": {"electrons_per_atom": 5.2, "centre_eV": -1.97, "lower_mark_eV": -4.1, "upper_mark_eV": -0.4}}, "shares_within_0.3_eV_of_the_valence_band_top_percent": {"O 2p": 92, "Lu 4f": 3, "Al 3p": 1, "Ca 3d": 1, "Lu 5d": 1, "the rest": 2}, "shares_within_0.3_eV_of_the_conduction_band_bottom_percent": {"Lu 5d": 9, "O 2p": 7, "Ca 3d": 6, "Al 3p": 3, "the rest": 76}, "shares_of_the_highest_filled_state_percent": {"O 2p": 93, "Lu 4f": 3, "Ca 3d": 1, "Al 3p": 1, "the rest": 2}, "shares_of_the_lowest_empty_state_percent": {"Lu 5d": 8, "Ca 3d": 5, "O 2p": 4, "Al 3p": 1, "the rest": 82}}, "ground_state": {"method": "r²SCAN", "program": "our DFT code", "energy_above_hull_meV_per_atom": 48, "magnetic_order": "none"}, "notes_on_the_results": {"notes": ["The rest of the states lies in shells that aren't named, such as most elements' outer s, or in no orbital, as between the atoms. At the conduction-band bottom it is so large that the named shells are a poor description. Most metals' empty p shells aren't projected on, so their neighbours' counts and shares take in part of that weight."]}, "run_times": {"this_property": ["Our DFT code, r²SCAN single point with density of states, 2 runs (24 atoms, 80 k-points, 704-point k-mesh for the density of states): 81 to 87 s each on 16 vCPUs (AMD EPYC).", "Of these, the runs added for the analysis of the shells (methods run: r²SCAN) used 23 vCPU-minutes.", "Of these, the runs added for the analysis of the band edges (methods run: r²SCAN) used 22 vCPU-minutes.", "A calculation may also rest on runs that weren't added for it."]}}